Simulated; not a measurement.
{"formula": "LiRaAs", "space_group": "P6_3/mmc", "property": "band gap", "method": {"name": "HSE06, without phonons or spin–orbit coupling, but for the values that name the coupling", "program": "dft", "known_error": "In our tests on 150 semiconductors to which it gave 1 to 4 eV, HSE06 missed the measured gap by 0.3 eV on average, and was up to about 1 eV too narrow in ionic ones."}, "notes": ["The change that spin–orbit coupling makes to the gap is from HSE06 made self-consistent with it.", "In our tests on 16 gaps under 4 eV, HSE06 with the coupling was 0.2 eV narrower than measured on average, and it can be 1 eV narrower in an ionic crystal.", "The remaining notes are on the crystal's structure and ground state.", "Nearly all the compounds of Ra from which the hull is built are copies of like elements' compounds, so a missing competing phase is likelier than usual."], "values": {"band_gap_eV": 1.3, "gap_type": "direct", "valence_top_at": "Γ", "conduction_bottom_at": "Γ", "least_direct_gap_eV": 1.3, "band_gap_with_spin_orbit_eV": 1.15, "least_direct_gap_with_spin_orbit_eV": 1.15}, "structure": {"cell": {"a": 4.678, "c": 9.174}, "sites": [["Li", "2c", "1/3", "2/3", 0.25], ["Ra", "2a", 0, 0, 0], ["As", "2d", "1/3", "2/3", 0.75]], "relaxed_in": "r²SCAN+rVV10", "starting_structure": "a guess, made by putting other elements into another crystal's structure, with its cell estimated from like compounds, by learned potentials and a fit to DFT's volumes"}, "ground_state": {"method": "r²SCAN+rVV10", "program": "dft", "energy_above_hull_meV_per_atom": 0, "band_gap_eV": 1.11, "band_gap_with_spin_orbit_eV": 1.0, "magnetic_order": "none"}, "run_times": {"this_property": ["HSE06 single point with band energies (6 atoms, 108 k-points, bands at 1 k-point): 20 s on 16 vCPUs (Intel Xeon).", "HSE06 single point (6 atoms, 32 k-points): 9 s on 16 vCPUs (Intel Xeon).", "HSE06+SOC single point (6 atoms, 32 k-points): 9.7 min on 16 vCPUs (AMD EPYC).", "Together these used 2.7 vCPU-hours."]}}